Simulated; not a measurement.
{"material": "amorphous Si₁₈Ge₅Se₆₇S₁₀", "family": "chalcogenide glasses", "design": {"Ge": 5, "As": 0, "Sb": 0, "Si": 18, "Ga": 0, "chalcogens": {"Se": 87, "S": 13}}, "nominal_atomic_percent": {"Si": 18, "Ge": 5, "Se": 66.99, "S": 10.01}, "method": "One small cell of this glass, which a learned potential quenched from the melt. r²SCAN-D3 in the DFT code relaxed the atoms without spin, in a cell whose volume the potential had set, and HSE06 was run on the result. A gap lies between a cell's highest filled and lowest empty levels at Γ. The gap without tail states leaves about four orbitals per hundred atoms out of each band. The formation energy is from the elements' crystals, with no correction. The quench is many orders of magnitude faster than any real melt's, and the glass has no hydrogen or pores, so a deposited film may be denser or lighter. This composition may crystallise or unmix when it is really melted. In tests r²SCAN-D3 lowered the potential's resting cells by 20 to 75 meV/atom, so the potential's structures are approximate.", "check_against_measurements": "None of these values has been checked against measurements.", "atoms_in_the_cell": {"Ge": 4, "S": 8, "Se": 54, "Si": 15}, "shows_crystalline_order": false, "formation_energy_ev_per_atom": -0.269, "r2scan_gap_ev": 1.717, "r2scan_gap_without_tail_states_ev": 2.182, "hse06_gap_ev": 2.374, "hse06_gap_without_tail_states_ev": 2.844, "relaxation": {"converged": true, "steps": 16, "energy_change_ev": -1.665, "largest_force_left_ev_per_angstrom": 0.066}, "structure_from_the_learned_potential": {"cubic_cell_side_angstrom": 13.849, "positions_angstrom": {"Ge": [[3.089, 1.808, 5.527], [7.887, 9.96, 5.394], [7.923, 2.776, 2.184], [12.366, 3.998, 1.649]], "S": [[7.264, 10.596, 3.33], [6.625, 10.966, 6.919], [12.841, 2.651, 12.187], [9.954, 12.808, 2.301], [7.458, 6.341, 13.832], [5.937, 3.561, 1.454], [3.258, 9.549, 9.041], [10.047, 4.27, 11.077]], "Se": [[2.55, 8.657, 2.579], [3.301, 4.113, 6.094], [6.891, 13.42, 12.035], [7.567, 0.92, 3.614], [13.59, 3.117, 4.734], [2.117, 2.882, 10.257], [5.576, 4.211, 11.42], [3.203, 12.39, 1.78], [11.896, 9.755, 7.806], [6.618, 9.451, 8.561], [11.824, 13.618, 7.33], [1.322, 10.135, 13.259], [12.745, 3.058, 8.548], [2.083, 12.748, 7.296], [3.753, 13.576, 10.164], [8.657, 4.827, 3.115], [4.308, 7.748, 6.114], [10.231, 2.884, 5.948], [11.26, 1.881, 1.741], [0.825, 3.744, 1.103], [10.111, 10.717, 5.257], [12.372, 4.951, 3.815], [13.413, 11.494, 2.559], [1.183, 10.011, 9.675], [7.989, 7.63, 5.7], [4.805, 0.589, 12.098], [2.982, 5.863, 9.285], [9.358, 2.199, 0.389], [0.977, 11.119, 5.976], [6.556, 5.545, 8.115], [2.666, 5.179, 4.089], [9.167, 2.75, 8.044], [9.957, 12.708, 8.432], [5.713, 7.703, 11.114], [12.079, 12.223, 13.188], [6.547, 2.103, 5.356], [8.061, 1.014, 10.575], [5.763, 7.018, 3.052], [10.764, 0.637, 5.431], [10.358, 9.552, 1.591], [1.617, 0.579, 10.567], [10.039, 7.442, 9.772], [10.122, 13.74, 10.519], [13.488, 5.744, 10.99], [5.003, 9.553, 0.22], [10.746, 6.116, 7.978], [0.849, 7.523, 7.019], [11.846, 8.906, 10.005], [4.982, 0.565, 6.217], [1.72, 13.559, 0.354], [11.347, 5.592, 0.222], [1.098, 0.897, 6.468], [3.706, 6.041, 0.102], [2.893, 1.651, 3.19]], "Si": [[4.324, 7.766, 1.453], [6.3, 7.617, 7.212], [2.937, 7.728, 7.937], [1.47, 3.415, 3.249], [5.185, 5.866, 9.885], [0.298, 9.648, 7.602], [9.348, 10.927, 3.112], [5.646, 6.077, 12.717], [11.439, 11.546, 1.419], [0.209, 11.863, 0.404], [10.737, 4.082, 9.054], [6.866, 5.438, 1.836], [2.976, 10.247, 0.99], [13.8, 3.552, 10.496], [11.891, 4.57, 12.124]]}}, "structure_relaxed_by_dft": {"cubic_cell_side_angstrom": 13.849, "positions_angstrom": {"Ge": [[3.129, 1.757, 5.523], [8.103, 10.138, 5.21], [7.979, 2.795, 2.038], [12.327, 4.324, 1.819]], "S": [[7.168, 10.8, 3.274], [6.836, 11.086, 6.782], [12.703, 2.677, 12.472], [9.815, 12.736, 1.629], [7.564, 6.441, 13.746], [6.025, 3.582, 1.244], [3.366, 9.745, 8.83], [10.052, 4.466, 11.087]], "Se": [[2.597, 8.531, 2.567], [3.262, 4.05, 6.155], [6.667, 12.781, 11.981], [7.722, 0.977, 3.524], [13.357, 3.258, 4.674], [2.087, 2.734, 10.754], [5.685, 4.379, 11.244], [2.686, 12.151, 2.105], [12.046, 10.176, 7.905], [6.973, 9.64, 8.457], [11.377, 13.535, 7.57], [1.482, 9.966, 13.127], [12.725, 2.73, 8.881], [2.476, 12.646, 7.211], [3.429, 13.189, 10.651], [8.675, 4.832, 3.046], [4.511, 7.969, 6.046], [10.055, 2.833, 6.153], [11.342, 2.127, 1.992], [0.797, 4.141, 1.24], [10.297, 10.81, 4.664], [12.327, 5.271, 3.998], [13.073, 11.101, 2.177], [1.313, 10.096, 9.613], [8.194, 7.813, 5.554], [4.601, 13.27, 12.804], [3.181, 6.027, 9.128], [9.617, 2.209, 0.402], [1.153, 11.193, 5.908], [6.898, 5.84, 8.134], [2.805, 5.124, 4.112], [9.031, 2.796, 8.28], [9.82, 12.674, 9.111], [5.77, 7.919, 11.109], [12.171, 11.865, 12.712], [6.707, 2.055, 5.365], [7.619, 1.033, 11.215], [5.862, 6.966, 2.999], [10.195, 0.49, 5.755], [9.869, 9.458, 1.063], [1.444, 0.402, 10.891], [9.976, 7.453, 9.008], [9.758, 0.168, 11.052], [13.569, 5.666, 11.128], [5.08, 9.647, 0.347], [11.164, 5.802, 7.823], [0.981, 7.662, 6.885], [11.624, 8.838, 9.824], [5.09, 0.48, 5.971], [1.566, 13.411, 0.433], [11.251, 5.747, 0.268], [1.527, 0.93, 7.086], [3.843, 6.095, 13.827], [2.445, 1.561, 3.283]], "Si": [[4.418, 7.749, 1.45], [6.527, 7.82, 7.092], [3.057, 7.883, 7.805], [1.363, 3.559, 3.348], [5.36, 6.101, 9.793], [0.399, 9.778, 7.566], [9.188, 10.97, 2.653], [5.779, 6.208, 12.619], [11.214, 11.3, 0.859], [0.181, 11.605, 0.181], [10.795, 3.962, 9.145], [6.944, 5.457, 1.714], [2.957, 10.159, 0.998], [13.792, 3.434, 10.766], [11.851, 4.625, 12.243]]}}, "run_times": ["a learned potential's quench at 0.5 K/ps in LAMMPS, 4 melts to a run, 4 runs (400 atoms): 5,720 to 5,897 s each on 4 vCPUs (AMD EPYC).", "a learned potential's quench of 6 small cells in LAMMPS (79 atoms): 171 s on 4 vCPUs (AMD EPYC).", "r²SCAN-D3 relaxation, 6 runs (79 to 81 atoms): 205 to 773 s each on 16 vCPUs (Intel Xeon).", "r²SCAN-D3 single point, 6 runs (79 to 81 atoms): 13 to 30 s each on 16 vCPUs (Intel Xeon).", "HSE06 single point, 6 runs (79 to 81 atoms): 38 to 82 s each on 16 vCPUs (Intel Xeon)."]}